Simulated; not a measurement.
{"formula": "Fr2CrSe2", "space_group": "Ibam", "property": "effective masses", "method": {"name": "r²SCAN+rVV10 without spin–orbit coupling or phonons, as the bare bands' conductivity masses, averaged over each edge's carriers at 300 K", "program": "The DFT code and BoltzTraP2 26.3.1"}, "notes": ["A carrier's mass is the harmonic mean over directions.", "The distance to the next band is the least at one k-point, among the states within 0.1 eV of the edge.", "The moments are held in their order, which a real crystal may have lost at 300 K. Another order, even of nearly the same energy, can halve or double a heavy mass.", "Values are capped at 50 mₑ. A heavier mass is only rough, and the interpolation's noise can make it far too light.", "Coordinates of k are in the reciprocal axes of the conventional cell.", "The remaining notes are on the crystal's structure and ground state.", "Nearly all the compounds of Fr from which the hull is built are copies of like elements' compounds, so a missing competing phase is likelier than usual.", "Without a U, the gap in r²SCAN+rVV10 of a compound with moments on an open d shell can be several times too narrow.", "r²SCAN+rVV10 can choose the wrong magnetic order, or give one to a crystal that really has none."], "caution": "Some of these results are doubtful; see the notes after them.", "structure": {"cell": {"a": 7.405, "b": 14.822, "c": 6.746}, "sites": [["Fr", "8j", 0.1567, 0.3532, 0], ["Cr", "4a", 0, 0, 0.25], ["Se", "8j", 0.1484, 0.1039, 0]], "relaxed_in": "r²SCAN+rVV10", "starting_structure": "a guess, made by putting other elements into another crystal's structure, with its cell estimated from like compounds, by learned potentials and a fit to DFT's volumes"}, "values": {"electron_mass_mₑ": 7.8, "electron_masses_by_direction_mₑ": {"along c": 3.4, "along a": 14, "along b": "over 50"}, "electron_density_of_states_mass_mₑ": 9.9, "effective_density_of_conduction_states_at_300_K_per_cm3": 7.9e+20, "conduction_bottom_at": "near k = (0.33, 1, 0)", "distance_to_the_next_conduction_band_of_its_spin_eV": 0.46, "hole_mass_mₑ": 7.9, "hole_masses_by_direction_mₑ": {"along c": 3.8, "along a": 9.7, "along b": "over 50"}, "hole_density_of_states_mass_mₑ": 8.6, "effective_density_of_valence_states_at_300_K_per_cm3": 6.3e+20, "valence_top_at": "near k = (0, 0, 0.55)", "distance_to_the_next_valence_band_of_its_spin_eV": 0.07}, "ground_state": {"method": "r²SCAN+rVV10", "program": "dft", "energy_above_hull_meV_per_atom": 9, "magnetic_order": "antiferromagnetic"}, "notes_on_the_results": {"notes": ["Electrons, whose edge lies at a point near k = (0.33, 1, 0): 3.36 mₑ along c, 14.2 along a and 55 along b, with a harmonic mean of 7.76. Their density-of-states mass, with all bands and valleys, is 9.94 mₑ. At the edge's own wavevector, the next band of its spin lies 1.53 eV higher. Among the states within 0.1 eV of the edge, that vertical distance falls to about 0.46 eV.", "Holes, whose edge lies at a point near k = (0, 0, 0.55): 3.83 mₑ along c, 9.70 along a and 64 along b, with a harmonic mean of 7.90. Their density-of-states mass, with all bands and valleys, is 8.59 mₑ. At the edge's own wavevector, the next band of its spin lies 0.22 eV lower. Among the states within 0.1 eV of the edge, that vertical distance falls to about 0.07 eV.", "The gap of these bands, 0.77 eV, is well under HSE06's, 2.17, but HSE06 can overstate the gaps of such compounds, so either may be the nearer."], "on_the_method": {"known_error": "We have no test on magnets or on bands as narrow as its electrons' and holes', whose masses depend strongly on the functional, and whose real carriers often hop as small polarons."}}, "run_times": {"this_property": ["r²SCAN+rVV10 single point with band energies, 6 runs (10 atoms, 120 k-points, spin-polarised): from 76 s (bands at 2 k-points) to 4.7 min (bands at 320 k-points) on 16 vCPUs (Intel Xeon), summing to 16 min.", "BoltzTraP2, band interpolation and Boltzmann transport (10 atoms, 8 bands, 285 irreducible k-points): 3 s on 4 vCPUs (AMD EPYC).", "Together these used 4.3 vCPU-hours."]}}